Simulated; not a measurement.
{"property": "how strain changes a point defect's energies", "host": "zinc-blende ZnTe", "formula": "ZnTe", "defect": "a vacancy of Te", "symbol": "v_Te", "method": "Plane-wave PAW DFT, in a supercell of 256 sites with one k-point away from Γ, Gaussian smearing of 0.01 eV and no symmetry, at 0 K and without vibrations, dispersion or spin–orbit coupling. Each charge starts from its own lowest site, structure and spin, which a search of many sites, rebonded shapes and random moves had found in r²SCAN and HSE06, without strain and with an older build. Other low shapes or spins were tried again here, and any that came lower was taken. HSE06 relaxed the atoms to 0.005 eV/Å without strain, and to 0.01 at each strain of the series. DD-r²SCAN and r²SCAN each moved the atoms again, without strain. Each method has its own lattice and elastic constants, and its cutoff's middle is 390 eV in HSE06, 450 eV in DD-r²SCAN and 450 eV in r²SCAN. DD-r²SCAN is a dielectric-dependent global hybrid on r²SCAN, whose 12.7% of exact exchange is the inverse of r²SCAN's optical permittivity. G₀W₀ gives only the slope of the host's gap, on r²SCAN's orbitals and lattice and among 6×6×6 k-points. Each relaxed cell was searched for lower electronic states. A strained one starts from the unstrained structure and magnetic order, so another form may come lower under strain. Dipoles come from the stress less the perfect supercell's, averaged over the defect's own symmetry. Charged formation energies have Kumagai and Oba's correction, with r²SCAN's static permittivity and its slope in the strain. Their dipoles take the band edge's own slope, in place of the program's estimated offset.", "known_error": "Against measurements, and as a share of their mean size, HSE06 missed the volumes of 12 dopants in Si, Ge, GaAs and diamond by 20% on average, the pressure shifts of 16 levels in Si, Ge, GaAs and InP by 19%, and the traceless dipoles of 6 defects in Si and diamond by 26%, with every clear sign right. Most of those levels' shifts are largely the band's own. No other host was checked, and so no oxide or nitride.", "definitions": "Strain and stress are positive in tension. The conventional cell's a lies along x and its b in the plane of x and y, and tensors are listed as xx, yy, zz, yz, xz and xy. The elastic dipole is minus the formation energy's slope in the strain, with the atoms' chemical potentials fixed. The relaxation volume is that energy's slope in the pressure, where 1 Å³ is 6.24 meV/GPa. It's the crystal's change of volume at a fixed number of sites. An atom's listed neighbours are only its nearest, and may leave out bonds that are over about a tenth longer. So these volumes and the series leave out the new site that a vacancy's atom may take elsewhere, which its formation volume and enthalpy would include. A charged defect's values depend on where its electrons go, and have the Fermi level tied to the valence band's top unless they name the conduction band. Where a strain splits either edge, dipoles and slopes take its mean, while the series takes the highest valence state and the lowest conduction one. Under biaxial strain the crystal is a film on the named plane with a free face, and under uniaxial stress a bar along the named direction with free sides, both by linear elasticity. Slopes are for the printed orientation under each equivalent plane or direction. The series takes at each sign the one that lowers the energy most, as if the defect could turn. Each charge is oriented and turned by itself, so the difference of two charges' printed slopes needn't be a level's.", "notes": [], "host_crystal": {"space_group": "F-43m", "a_b_c_Å": {"HSE06": [6.146, 6.146, 6.146], "DD-r²SCAN": [6.111, 6.111, 6.111], "r²SCAN": [6.114, 6.114, 6.114]}, "volume_per_atom_Å3": {"HSE06": 29.02, "DD-r²SCAN": 28.53, "r²SCAN": 28.57}, "bulk_modulus_GPa": {"HSE06": 48, "DD-r²SCAN": 51, "r²SCAN": 50}, "elastic_constants_in_HSE06_GPa": {"C11": 69, "C12": 37, "C44": 32}, "band_gap_eV": {"HSE06": 2.16, "DD-r²SCAN": 2.5, "r²SCAN": 1.8}, "gap_under_pressure_meV_per_GPa": {"HSE06": 109.3, "DD-r²SCAN": 105.4, "r²SCAN": 101.0, "G₀W₀": 112.7}, "dipole_to_add_per_unit_charge_for_the_conduction_band_in_HSE06_eV": [5.2, 5.2, 5.2, 0.0, 0.0, 0.0]}, "states": [{"charge": 2, "net_spin_μB": 0, "structure_in_HSE06": {"point_group_within_0.04_Å": "-43m", "in_words": "A site of Te, which in the perfect crystal has 4 neighbours at a mean 2.66 Å, is empty, with 4 Zn at 3.33 Å from its middle. The host's other largest moves are Zn by 0.66 Å, Zn by 0.66 Å, Zn by 0.66 Å and Zn by 0.66 Å.", "nearest_atoms_Å": ["Zn 1.92 1.92 1.92", "Zn 1.92 -1.92 -1.92", "Zn -1.92 1.92 -1.92", "Zn -1.92 -1.92 1.92"]}, "elastic_dipole_eV": {"HSE06": [9.4, 9.4, 9.4, 0.0, 0.0, 0.0], "DD-r²SCAN": [9.6, 9.6, 9.6, 0.0, 0.0, 0.0], "r²SCAN": [9.5, 9.5, 9.5, 0.0, 0.0, 0.0]}, "relaxation_volume_Å3": {"HSE06": 31.6, "DD-r²SCAN": 30.3, "r²SCAN": 30.5}, "relaxation_volume_with_the_Fermi_level_at_the_conduction_band_Å3": {"HSE06": 66.6, "DD-r²SCAN": 64.1, "r²SCAN": 62.8}, "slopes_of_the_formation_energy": {"meV_per_%_of_biaxial_strain": {"(0 0 1), (0 1 0), (1 0 0)": {"HSE06": -87, "DD-r²SCAN": -88, "r²SCAN": -87}}, "meV_per_%_of_strain_under_uniaxial_stress": {"[1 1 0], [1 -1 0], [1 0 -1], [0 1 1], [0 1 -1], [1 0 1]": {"HSE06": -43, "DD-r²SCAN": -43, "r²SCAN": -43}}}}, {"charge": 0, "net_spin_μB": 0, "structure_in_HSE06": {"point_group_within_0.04_Å": "mm2", "in_words": "A site of Te, which in the perfect crystal has 4 neighbours at a mean 2.66 Å, is empty, with 2 Zn at 1.94 to 1.95 Å and 2 Zn at 3.22 Å from its middle. The host's other largest moves are Zn by 0.90 Å, Zn by 0.90 Å, Zn by 0.55 Å and Zn by 0.55 Å.", "nearest_atoms_Å": ["Zn 0.90 1.47 0.90", "Zn -0.90 1.47 -0.90", "Zn 1.86 -1.85 -1.86", "Zn -1.86 -1.85 1.86"]}, "elastic_dipole_eV": {"HSE06": [-4.7, -1.9, -4.7, 0.0, -3.7, 0.0], "DD-r²SCAN": [-5.4, -2.4, -5.4, 0.0, -3.8, 0.0], "r²SCAN": [-5.4, -2.5, -5.4, 0.0, -3.7, 0.0]}, "relaxation_volume_Å3": {"HSE06": -12.8, "DD-r²SCAN": -13.9, "r²SCAN": -14.3}, "slopes_of_the_formation_energy": {"meV_per_%_of_biaxial_strain": {"(0 0 1), (1 0 0)": {"HSE06": 15, "DD-r²SCAN": 19, "r²SCAN": 20}, "(0 1 0)": {"HSE06": 75, "DD-r²SCAN": 82, "r²SCAN": 82}}, "meV_per_%_of_strain_under_uniaxial_stress": {"[1 1 0], [1 -1 0], [0 1 1], [0 1 -1]": {"HSE06": 7, "DD-r²SCAN": 10, "r²SCAN": 10}, "[1 0 -1]": {"HSE06": -1, "DD-r²SCAN": 3, "r²SCAN": 3}, "[1 0 1]": {"HSE06": 75, "DD-r²SCAN": 79, "r²SCAN": 78}}}}], "levels": [{"transition": "(+2/0)", "above_the_valence_band_eV": {"HSE06": 1.17, "DD-r²SCAN": 1.16, "r²SCAN": 0.77}, "growth_of_its_distance_from_the_valence_band_meV_per_GPa": {"HSE06": -138, "DD-r²SCAN": -138, "r²SCAN": -140}, "growth_of_its_distance_from_the_conduction_band_meV_per_GPa": {"HSE06": 248, "DD-r²SCAN": 243, "r²SCAN": 241}}], "agreement_of_the_methods": "Each of the defect's volumes and slopes has 3 methods. Of the 11 that aren't close to zero, they agree on every sign, and their range is a median 5% of the largest size. They agree on the order of the charges' volumes.", "series_in_HSE06": {"hydrostatic_pressure": {"volume_change_%": [-1.5, 0.0, 1.5], "pressure_GPa": [0.74, 0.0, -0.69], "band_gap_eV": [2.234, 2.156, 2.078], "charge_+2": {"change_in_formation_energy_meV": [140, 0, -141], "the_same_at_the_conduction_band_meV": [297, 0, -297], "mean_distance_from_an_empty_site_of_Te_to_its_neighbours_Å": [3.29, 3.325, 3.359]}, "charge_0": {"change_in_formation_energy_meV": [-68, 0, 46], "mean_distance_from_an_empty_site_of_Te_to_its_neighbours_Å": [2.523, 2.582, 2.639]}, "(+2/0)_above_the_valence_band_eV": [1.067, 1.171, 1.265]}, "biaxial_strain_on_(0 0 1)_unless_another_is_named": {"strain_%": [-2.0, -1.0, 0.0, 1.0, 2.0], "stress_GPa": [-1.41, -0.68, 0.0, 0.64, 1.24], "volume_change_per_unit_strain": 0.93, "band_gap_eV": [2.187, 2.174, 2.156, 2.055, 1.957], "rise_of_the_valence_top_beyond_its_mean_slope_meV": [60, 29, 0, 51, 98], "what_spin–orbit_coupling_would_add_to_that_rise_meV": [3, 2, 0, -24, -44], "charge_+2": {"change_in_formation_energy_meV": [268, 138, 0, 10, 0], "the_same_at_the_conduction_band_meV": [331, 174, 0, -191, -398], "mean_distance_from_an_empty_site_of_Te_to_its_neighbours_Å": [3.283, 3.304, 3.325, 3.346, 3.369]}, "charge_0": {"plane": ["(0 1 0)", "(0 1 0)", null, "(0 0 1)", "(0 0 1)"], "change_in_formation_energy_meV": [-190, -85, 0, 8, 3], "mean_distance_from_an_empty_site_of_Te_to_its_neighbours_Å": [2.535, 2.558, 2.582, 2.621, 2.661]}, "(+2/0)_above_the_valence_band_eV": [0.942, 1.06, 1.171, 1.17, 1.173]}, "uniaxial_stress_along_[1 1 0]_unless_another_is_named": {"strain_%": [-1.0, 0.0, 1.0], "stress_GPa": [-0.66, 0.0, 0.64], "volume_change_per_unit_strain": 0.46, "band_gap_eV": [2.129, 2.156, 2.106], "rise_of_the_valence_top_beyond_its_mean_slope_meV": [48, 0, 25], "what_spin–orbit_coupling_would_add_to_that_rise_meV": [-22, 0, -2], "charge_+2": {"change_in_formation_energy_meV": [136, 0, 4], "the_same_at_the_conduction_band_meV": [83, 0, -95], "mean_distance_from_an_empty_site_of_Te_to_its_neighbours_Å": [3.315, 3.325, 3.336]}, "charge_0": {"direction": ["[1 0 1]", null, "[1 0 -1]"], "change_in_formation_energy_meV": [-79, 0, -6], "mean_distance_from_an_empty_site_of_Te_to_its_neighbours_Å": [2.575, 2.582, 2.598]}, "(+2/0)_above_the_valence_band_eV": [1.063, 1.171, 1.166]}}, "run_times": ["r²SCAN relaxation and search for lower states of the perfect supercell, in the DFT code (256 atoms): 494 s on 32 vCPUs (AMD EPYC).", "r²SCAN relaxation, in the DFT code, 4 runs (255 atoms): 171 to 706 s each on 32 vCPUs (AMD EPYC, Intel Xeon).", "HSE06 relaxation and search for lower states of the perfect supercell, in the DFT code (256 atoms): 110 s on one H100.", "HSE06 relaxation and search for lower states, in the DFT code, 2 runs (255 atoms): 119 to 121 s each on one H100.", "HSE06 relaxations and searches for lower states under strain of the perfect supercell, in the DFT code, 6 runs (256 atoms): 215 to 430 s each on one H100.", "HSE06 relaxations and searches for lower states under strain, in the DFT code, 2 runs (255 atoms): 904 to 924 s each on one H100.", "DD-r²SCAN relaxation and search for lower states of the perfect supercell, in the DFT code (256 atoms): 155 s on one H100.", "DD-r²SCAN relaxation and search for lower states, in the DFT code, 2 runs (255 atoms): 153 to 163 s each on one H100.", "r²SCAN relaxation and search for lower states, in the DFT code, 2 runs (255 atoms): 418 to 567 s each on 32 vCPUs (AMD EPYC, Intel Xeon)."]}